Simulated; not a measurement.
{"material": "Fm-3m MnO(100) on I-42d ZnSnSb₂(100)", "family": "junctions of semiconductors and insulators", "design": {"substrate": "ZnSnSb2", "film": "MnO", "fit": 1}, "method": "One abrupt interface between two stoichiometric slabs in vacuum, at 0 K, with the film strained to the substrate. Indices are on the axes of each space group's standard setting. Each crystal was relaxed beforehand in r²SCAN+rVV10 in VASP. The learned potential PET-MAD ranked its faces and endings, and with D3 chose the arrangement, and but for magnetic metals and some other magnets set the film's thinning and inner displacements and each slab's far face, which DFT holds as they are. r²SCAN+rVV10 in our DFT code (PAW, 480 eV, dipole correction) relaxed up to 6 Å on each side of the interface, and the same atoms of each slab alone, for up to three pairs of endings. The values are those of the pair with the highest work of separation less the cost of its two cuts, which is the potential's less what the bare slabs gain in DFT. Band edges are those of the unstrained bulk crystals in HSE06, plus any spin–orbit shift from r²SCAN in VASP, lined up by the atoms' potentials in each slab's middle, and followed to the interface along any field there.", "check_against_measurements": {"summary": "The valence offsets were compared with published measurements on 103 pairs, whatever face was measured, and the conduction offsets on 40, many of them derived from measured gaps. They were 0.91 and 0.93 eV off (root mean square). Half of the valence offsets were within 0.38 eV, but 19 missed by over 1 eV, and the worst by 3.9 eV. Sorted afterwards, those with a face that is said to be made neutral by a partly filled plane, or with a warning of a field, did no better than predicting no change, and those with a gap of over 6 eV were about 1.2 eV off. The work and the dipole are unchecked. About a fifth of the library was added after this comparison: most of its magnets, ordered alloys and semimetals, every crystal of over 24 atoms, and those with Pr, Nd or a noble gas.", "properties": {"valence offset": {"bar": "missed, with a mean error in a change of 0.92 eV, against a bar of 0.35 and 1.76 for predicting no change", "least_change_taken_as_resolved": "0.95 eV"}, "conduction offset": {"bar": "missed, with a mean error in a change of 0.70 eV, against a bar of 0.35 and 1.42 for predicting no change", "least_change_taken_as_resolved": "0.95 eV"}}}, "warnings": ["HSE06 can miss a magnet's gap by over 1 eV. It makes those of iron(III)'s and chromium(III)'s oxides too wide, and those of manganese(II)'s compounds too narrow.", "Nothing tests how far the two crystals would react in time, or whether this interface could be grown. Other faces, endings or oxygen contents can give very different values."], "caution": "Some of these results are doubtful; see the notes after them.", "substrate": {"formula": "ZnSnSb2", "space_group": "I-42d", "lattice_lengths_A": [6.287, 6.287, 12.616], "face": "(100)", "cells_in_the_ending": 1, "outer_planes_before_relaxing": "Sb₂, Zn₂Sn₂ at 1.7 Å (the cut goes through a plane of Sb₃, and leaves it partly filled, with Sb₂)", "on_the_relaxed_bare_face": "each element's outermost atom lies at a depth of 0.0 Å for Sb, 1.7 Å for Sn and 1.8 Å for Zn", "hse06_gap_eV": 0.36, "r2scan_rvv10_gap_without_spin_orbit_coupling_eV": 0.23, "spin_orbit_coupling_included": true, "bare_ionisation_energy_eV": 4.48, "bare_electron_affinity_eV": 4.11}, "film": {"formula": "MnO", "space_group": "Fm-3m", "lattice_lengths_A": [4.399, 4.399, 4.399], "face": "(100)", "cells_in_the_ending": 1, "outer_planes_before_relaxing": "Mn₂O₂, Mn₂O₂ at 2.2 Å", "on_the_relaxed_bare_face": "each element's outermost atom lies at a depth of 0.0 Å for O and 0.0 Å for Mn", "space_group_note": "The group is that without the spins. The cell was relaxed in a magnetic order of lower symmetry.", "note": "The lattice lengths are the unstrained crystal's, and the bare levels the strained film's.", "hse06_gap_eV": 3.01, "r2scan_rvv10_gap_without_spin_orbit_coupling_eV": 1.68, "spin_orbit_coupling_included": false, "bare_ionisation_energy_eV": 5.03, "bare_electron_affinity_eV": 2.02}, "fit": "4 cells of MnO(100) on 1 of ZnSnSb₂(100), with [01-1] along [010], in 79.3 Å² and 200 atoms; the film is strained by +2.1% and +0.4% in the plane and −1.4% along its normal", "values": {"valence_offset_eV": -1.02, "conduction_offset_eV": 1.62, "work_of_separation_J_per_m2": 0.35, "shortest_distance_across_A": 2.94, "interface_dipole_eV": -0.47, "alignment": "straddling (type I), with the lower conduction edge in ZnSnSb₂ and the higher valence edge in ZnSnSb₂"}, "standard_errors": {}, "definitions": {"valence_offset_eV": "The film's valence edge less the substrate's.", "conduction_offset_eV": "The film's conduction edge less the substrate's.", "work_of_separation_J_per_m2": "The energy to part the interface into two relaxed slabs, with the film still strained.", "shortest_distance_across_A": "The shortest distance between an atom of the substrate and one of the film.", "interface_dipole_eV": "How far joining raises the film's levels against the substrate's, from where a common vacuum level puts them."}, "search": ["the learned potential PET-MAD, with D3's dispersion, relaxed 32 placings, and has a work of separation of 0.29 J/m² for this one", "ZnSnSb₂ ends, before relaxing and in one cell of its face, in Sb₂, Zn₂Sn₂ at 1.7 Å (the cut goes through a plane of Sb₃, and leaves it partly filled, with Sb₂)", "MnO ends, before relaxing and in one cell of its face, in Mn₂O₂, Mn₂O₂ at 2.2 Å", "the potential has no spin, and was given Mg in place of Mn", "in the search, magnetic MnO kept its bulk's structure throughout"], "other_endings": [], "bonding": "shortest distance across 2.94 Å (Mn–Sb, the film's atom first); contacts within 1.17 times their covalent radii and 0.7 Å of both atoms' shortest: Mn–Sb 2.5 per nm² at 2.94 Å", "magnetism": ["bulk MnO is antiferromagnetic, with 4.4 µB on Mn, which came lowest from 3 collinear starts in VASP's r²SCAN before it was relaxed, by 50 meV for each magnetic atom; longer and non-collinear orders weren't tried, and the real crystal's may differ", "in our DFT code's spheres, which differ from VASP's, its magnetic atoms nearest the interface have 4.1 µB on Mn, against 4.1 µB on Mn at the bare face; inside the slab they have 4.1 µB on Mn", "MnO's cells are counted as magnetic ones, and its slab's moments needn't cancel", "with spins started as in the bulk, the joined cell has −0.1 µB, and its parts 0.0"], "moments_of_the_structures_atoms_bohr_magnetons": [0.0, 0.0, 0.0, 0.0, 0.0, 0.0, 0.0, 0.0, 0.0, 0.0, 0.0, 0.0, 0.0, 0.0, 0.0, 0.0, 0.0, 0.0, 0.0, 0.0, 0.0, 0.0, 0.0, 0.0, 0.0, 0.0, 0.0, 0.0, 0.0, 0.0, 0.0, 0.0, 0.0, 0.0, 0.0, 0.0, 0.0, -0.0, -0.0, 0.0, 0.0, -0.0, -0.0, -0.0, 0.0, 0.0, 0.0, 0.0, 0.0, 0.0, 0.0, 0.01, 0.0, -0.01, -0.02, 0.04, 4.14, 0.04, -4.14, -0.04, 4.14, -0.02, -4.14, 0.02, 4.14, 0.0, -4.14, -0.0, 4.14, -0.0, -4.14, 0.0, 4.14, 0.0, -4.14, -0.0, 4.14, -0.0, -4.14, 0.0, 4.12, -0.01, -4.13, 0.0, 3.94, 0.0, -4.06, -0.02, 4.13, -0.03, -4.11, 0.01, 4.14, 0.04, -4.14, -0.04, 4.14, -0.02, -4.14, 0.02, 4.14, 0.0, -4.14, -0.0, 4.14, -0.0, -4.14, 0.0, 4.14, -0.0, -4.14, 0.0, 4.13, -0.0, -4.14, -0.0, 4.13, -0.0, -4.12, 0.0, 4.08, 0.02, -4.1, -0.0, 4.11, -0.03, -4.12, 0.03, 4.14, 0.04, -4.14, -0.04, 4.14, -0.02, -4.14, 0.02, 4.14, 0.0, -4.14, -0.0, 4.14, -0.0, -4.14, 0.0, 4.14, -0.0, -4.14, 0.0, 4.13, -0.0, -4.14, 0.0, 4.13, -0.0, -4.13, 0.0, 4.11, 0.02, -4.12, -0.02, 4.13, -0.03, -4.12, 0.03, 4.14, 0.04, -4.14, -0.04, 4.14, -0.02, -4.14, 0.02, 4.14, 0.0, -4.14, -0.0, 4.14, -0.0, -4.14, 0.0, 4.14, -0.0, -4.14, 0.0, 4.14, -0.0, -4.14, 0.0, 4.12, -0.0, -4.13, 0.0, 4.08, 0.02, -4.1, -0.02, 4.13, -0.03, -4.12, 0.03], "structure": {"cell_A": [[6.287, 0.0, 0.0], [0.0, 12.616, 0.0], [0.0, 0.0, 56.0]], "symbols": "Sb Sb Zn Zn Sn Sn Sb Sb Sb Sb Zn Zn Sn Sn Sb Sb Sb Sb Zn Zn Sn Sn Sb Sb Sb Sb Zn Zn Sn Sn Sb Sb Sb Sb Zn Zn Sn Sn Sb Sb Sb Sb Zn Zn Sn Sn Sb Sb Sb Sb Zn Zn Sn Sn Sb Sb Mn O Mn O Mn O Mn O Mn O Mn O Mn O Mn O Mn O Mn O Mn O Mn O Mn O Mn O Mn O Mn O Mn O Mn O Mn O Mn O Mn O Mn O Mn O Mn O Mn O Mn O Mn O Mn O Mn O Mn O Mn O Mn O Mn O Mn O Mn O Mn O Mn O Mn O Mn O Mn O Mn O Mn O Mn O Mn O Mn O Mn O Mn O Mn O Mn O Mn O Mn O Mn O Mn O Mn O Mn O Mn O Mn O Mn O Mn O Mn O Mn O Mn O Mn O Mn O Mn O Mn O Mn O Mn O Mn O Mn O Mn O Mn O", "substrate_atoms": 56, "positions_from_the_learned_potential_A": [[5.5, 4.49, 6.87], [1.2, 2.34, 6.83], [2.34, 8.56, 8.95], [0.42, 0.64, 8.66], [3.28, 3.42, 8.5], [0.52, 6.52, 8.57], [1.5, 11.02, 9.74], [4.62, 7.72, 9.99], [4.75, 1.57, 10.07], [1.66, 4.73, 10.41], [6.25, 3.11, 11.61], [3.2, 6.33, 11.7], [6.22, 9.46, 11.57], [3.09, 12.53, 11.61], [4.72, 4.73, 13.03], [1.4, 1.58, 13.2], [1.74, 7.88, 13.2], [4.72, 11.04, 13.37], [3.14, 9.46, 14.77], [0.0, 0.0, 14.77], [3.14, 3.15, 14.77], [0.0, 6.31, 14.77], [1.57, 11.04, 16.17], [4.55, 7.88, 16.34], [4.88, 1.58, 16.34], [1.57, 4.73, 16.51], [0.0, 3.15, 17.91], [3.14, 6.31, 17.91], [0.0, 9.46, 17.91], [3.14, 0.0, 17.91], [4.72, 4.73, 19.32], [1.4, 1.58, 19.48], [1.74, 7.88, 19.48], [4.72, 11.04, 19.65], [3.14, 9.46, 21.06], [0.0, 0.0, 21.06], [3.14, 3.15, 21.06], [0.0, 6.31, 21.06], [1.57, 11.04, 22.46], [4.55, 7.88, 22.63], [4.88, 1.58, 22.63], [1.57, 4.73, 22.8], [0.02, 3.13, 24.2], [3.08, 6.34, 24.13], [0.08, 9.45, 24.25], [3.21, 12.52, 24.2], [4.66, 4.78, 25.43], [1.55, 1.57, 25.7], [1.66, 7.73, 25.86], [4.77, 10.98, 26.08], [3.92, 8.57, 26.94], [5.91, 0.56, 27.07], [3.02, 3.4, 27.26], [5.77, 6.55, 27.32], [5.09, 2.26, 28.87], [0.79, 4.42, 28.87], [5.09, 1.76, 49.17], [3.52, 3.33, 49.17], [1.95, 1.76, 49.17], [0.37, 3.33, 49.17], [3.45, 3.33, 47.01], [1.88, 1.76, 47.01], [0.31, 3.33, 47.01], [5.03, 1.76, 47.01], [1.82, 1.76, 44.84], [0.25, 3.33, 44.84], [4.96, 1.76, 44.84], [3.39, 3.33, 44.84], [0.18, 3.33, 42.67], [4.9, 1.76, 42.67], [3.33, 3.33, 42.67], [1.75, 1.76, 42.67], [4.83, 1.76, 40.5], [3.26, 3.33, 40.5], [1.69, 1.76, 40.5], [0.12, 3.33, 40.5], [3.2, 3.33, 38.33], [1.63, 1.76, 38.33], [0.05, 3.33, 38.33], [4.77, 1.76, 38.33], [1.56, 1.76, 36.17], [6.28, 3.33, 36.17], [4.71, 1.76, 36.17], [3.13, 3.33, 36.17], [6.21, 3.33, 34.0], [4.64, 1.76, 34.0], [3.07, 3.33, 34.0], [1.5, 1.76, 34.0], [4.58, 1.76, 31.83], [3.01, 3.33, 31.83], [1.43, 1.76, 31.83], [6.15, 3.33, 31.83], [5.09, 4.91, 49.17], [3.52, 6.49, 49.17], [1.95, 4.91, 49.17], [0.37, 6.49, 49.17], [3.45, 6.49, 47.01], [1.88, 4.91, 47.01], [0.31, 6.49, 47.01], [5.03, 4.91, 47.01], [1.82, 4.91, 44.84], [0.25, 6.49, 44.84], [4.96, 4.91, 44.84], [3.39, 6.49, 44.84], [0.18, 6.49, 42.67], [4.9, 4.91, 42.67], [3.33, 6.49, 42.67], [1.75, 4.91, 42.67], [4.83, 4.91, 40.5], [3.26, 6.49, 40.5], [1.69, 4.91, 40.5], [0.12, 6.49, 40.5], [3.2, 6.49, 38.33], [1.63, 4.91, 38.33], [0.05, 6.49, 38.33], [4.77, 4.91, 38.33], [1.56, 4.91, 36.17], [6.28, 6.49, 36.17], [4.71, 4.91, 36.17], [3.13, 6.49, 36.17], [6.21, 6.49, 34.0], [4.64, 4.91, 34.0], [3.07, 6.49, 34.0], [1.5, 4.91, 34.0], [4.58, 4.91, 31.83], [3.01, 6.49, 31.83], [1.43, 4.91, 31.83], [6.15, 6.49, 31.83], [5.09, 8.06, 49.17], [3.52, 9.64, 49.17], [1.95, 8.06, 49.17], [0.37, 9.64, 49.17], [3.45, 9.64, 47.01], [1.88, 8.06, 47.01], [0.31, 9.64, 47.01], [5.03, 8.06, 47.01], [1.82, 8.06, 44.84], [0.25, 9.64, 44.84], [4.96, 8.06, 44.84], [3.39, 9.64, 44.84], [0.18, 9.64, 42.67], [4.9, 8.06, 42.67], [3.33, 9.64, 42.67], [1.75, 8.06, 42.67], [4.83, 8.06, 40.5], [3.26, 9.64, 40.5], [1.69, 8.06, 40.5], [0.12, 9.64, 40.5], [3.2, 9.64, 38.33], [1.63, 8.06, 38.33], [0.05, 9.64, 38.33], [4.77, 8.06, 38.33], [1.56, 8.06, 36.17], [6.28, 9.64, 36.17], [4.71, 8.06, 36.17], [3.13, 9.64, 36.17], [6.21, 9.64, 34.0], [4.64, 8.06, 34.0], [3.07, 9.64, 34.0], [1.5, 8.06, 34.0], [4.58, 8.06, 31.83], [3.01, 9.64, 31.83], [1.43, 8.06, 31.83], [6.15, 9.64, 31.83], [5.09, 11.22, 49.17], [3.52, 0.18, 49.17], [1.95, 11.22, 49.17], [0.37, 0.18, 49.17], [3.45, 0.18, 47.01], [1.88, 11.22, 47.01], [0.31, 0.18, 47.01], [5.03, 11.22, 47.01], [1.82, 11.22, 44.84], [0.25, 0.18, 44.84], [4.96, 11.22, 44.84], [3.39, 0.18, 44.84], [0.18, 0.18, 42.67], [4.9, 11.22, 42.67], [3.33, 0.18, 42.67], [1.75, 11.22, 42.67], [4.83, 11.22, 40.5], [3.26, 0.18, 40.5], [1.69, 11.22, 40.5], [0.12, 0.18, 40.5], [3.2, 0.18, 38.33], [1.63, 11.22, 38.33], [0.05, 0.18, 38.33], [4.77, 11.22, 38.33], [1.56, 11.22, 36.17], [6.28, 0.18, 36.17], [4.71, 11.22, 36.17], [3.13, 0.18, 36.17], [6.21, 0.18, 34.0], [4.64, 11.22, 34.0], [3.07, 0.18, 34.0], [1.5, 11.22, 34.0], [4.58, 11.22, 31.83], [3.01, 0.18, 31.83], [1.43, 11.22, 31.83], [6.15, 0.18, 31.83]], "relaxed_positions_A": [[5.5, 4.49, 6.87], [1.2, 2.34, 6.83], [2.34, 8.56, 8.95], [0.42, 0.64, 8.66], [3.28, 3.42, 8.5], [0.52, 6.52, 8.57], [1.5, 11.02, 9.74], [4.62, 7.72, 9.99], [4.75, 1.57, 10.07], [1.66, 4.73, 10.41], [6.25, 3.11, 11.61], [3.2, 6.33, 11.7], [6.22, 9.46, 11.57], [3.09, 12.53, 11.61], [4.72, 4.73, 13.03], [1.4, 1.58, 13.2], [1.74, 7.88, 13.2], [4.72, 11.04, 13.37], [3.14, 9.46, 14.77], [0.0, 0.0, 14.77], [3.14, 3.15, 14.77], [0.0, 6.31, 14.77], [1.57, 11.04, 16.17], [4.55, 7.88, 16.34], [4.88, 1.58, 16.34], [1.57, 4.73, 16.51], [0.0, 3.15, 17.91], [3.14, 6.31, 17.91], [0.0, 9.46, 17.91], [3.14, 0.0, 17.91], [4.72, 4.73, 19.32], [1.4, 1.58, 19.48], [1.74, 7.88, 19.48], [4.72, 11.04, 19.65], [3.14, 9.46, 21.06], [0.0, 0.0, 21.06], [3.14, 3.15, 21.06], [0.0, 6.31, 21.06], [1.57, 11.04, 22.46], [4.55, 7.88, 22.63], [4.88, 1.58, 22.63], [1.57, 4.73, 22.8], [0.02, 3.13, 24.22], [3.09, 6.33, 24.15], [0.08, 9.46, 24.25], [3.21, 12.52, 24.21], [4.67, 4.78, 25.47], [1.54, 1.57, 25.73], [1.66, 7.72, 25.87], [4.77, 10.98, 26.1], [3.89, 8.59, 26.95], [5.91, 0.55, 27.12], [3.02, 3.39, 27.31], [5.76, 6.58, 27.36], [5.11, 2.25, 28.93], [0.78, 4.44, 28.95], [5.09, 1.76, 49.15], [3.52, 3.33, 49.15], [1.94, 1.76, 49.15], [0.37, 3.33, 49.15], [3.45, 3.33, 46.98], [1.88, 1.76, 46.98], [0.31, 3.33, 46.98], [5.02, 1.76, 46.98], [1.82, 1.76, 44.81], [0.24, 3.33, 44.81], [4.96, 1.76, 44.81], [3.39, 3.33, 44.81], [0.18, 3.33, 42.65], [4.9, 1.76, 42.65], [3.32, 3.33, 42.65], [1.75, 1.76, 42.65], [4.83, 1.76, 40.48], [3.26, 3.33, 40.48], [1.69, 1.76, 40.48], [0.12, 3.33, 40.48], [3.2, 3.33, 38.31], [1.62, 1.76, 38.31], [0.05, 3.33, 38.31], [4.77, 1.76, 38.31], [1.56, 1.75, 36.14], [6.27, 3.34, 36.13], [4.7, 1.75, 36.14], [3.13, 3.33, 36.14], [6.2, 3.33, 33.99], [4.64, 1.75, 33.98], [3.06, 3.34, 33.97], [1.5, 1.75, 33.99], [4.54, 1.75, 31.78], [3.01, 3.34, 31.87], [1.41, 1.76, 31.85], [6.17, 3.34, 31.94], [5.09, 4.91, 49.15], [3.52, 6.49, 49.15], [1.94, 4.91, 49.15], [0.37, 6.49, 49.15], [3.45, 6.49, 46.98], [1.88, 4.91, 46.98], [0.31, 6.49, 46.98], [5.02, 4.91, 46.98], [1.82, 4.91, 44.81], [0.24, 6.49, 44.81], [4.96, 4.91, 44.81], [3.39, 6.49, 44.81], [0.18, 6.49, 42.65], [4.9, 4.91, 42.65], [3.32, 6.49, 42.65], [1.75, 4.91, 42.65], [4.83, 4.91, 40.48], [3.26, 6.49, 40.48], [1.69, 4.91, 40.48], [0.12, 6.49, 40.48], [3.2, 6.49, 38.31], [1.62, 4.91, 38.31], [0.05, 6.49, 38.31], [4.77, 4.91, 38.31], [1.56, 4.92, 36.14], [6.28, 6.49, 36.14], [4.7, 4.92, 36.14], [3.13, 6.49, 36.15], [6.22, 6.49, 33.97], [4.64, 4.92, 33.99], [3.06, 6.49, 33.97], [1.5, 4.92, 33.98], [4.55, 4.91, 31.84], [3.02, 6.5, 31.83], [1.42, 4.91, 31.79], [6.14, 6.51, 31.84], [5.09, 8.06, 49.15], [3.52, 9.64, 49.15], [1.94, 8.06, 49.15], [0.37, 9.64, 49.15], [3.45, 9.64, 46.98], [1.88, 8.06, 46.98], [0.31, 9.64, 46.98], [5.02, 8.06, 46.98], [1.82, 8.06, 44.81], [0.24, 9.64, 44.81], [4.96, 8.06, 44.81], [3.39, 9.64, 44.81], [0.18, 9.64, 42.65], [4.9, 8.06, 42.65], [3.32, 9.64, 42.65], [1.75, 8.06, 42.65], [4.83, 8.06, 40.48], [3.26, 9.64, 40.48], [1.69, 8.06, 40.48], [0.12, 9.64, 40.48], [3.2, 9.64, 38.31], [1.62, 8.06, 38.31], [0.05, 9.64, 38.31], [4.77, 8.06, 38.31], [1.56, 8.07, 36.14], [6.28, 9.64, 36.14], [4.7, 8.07, 36.14], [3.13, 9.64, 36.15], [6.22, 9.64, 33.97], [4.64, 8.07, 33.98], [3.07, 9.64, 33.96], [1.5, 8.07, 33.98], [4.56, 8.06, 31.83], [3.02, 9.64, 31.81], [1.42, 8.06, 31.82], [6.16, 9.64, 31.82], [5.09, 11.22, 49.15], [3.52, 0.18, 49.15], [1.94, 11.22, 49.15], [0.37, 0.18, 49.15], [3.45, 0.18, 46.98], [1.88, 11.22, 46.98], [0.31, 0.18, 46.98], [5.02, 11.22, 46.98], [1.82, 11.22, 44.81], [0.24, 0.18, 44.81], [4.96, 11.22, 44.81], [3.39, 0.18, 44.81], [0.18, 0.18, 42.65], [4.9, 11.22, 42.65], [3.32, 0.18, 42.65], [1.75, 11.22, 42.65], [4.83, 11.22, 40.48], [3.26, 0.18, 40.48], [1.69, 11.22, 40.48], [0.12, 0.18, 40.48], [3.2, 0.18, 38.31], [1.62, 11.22, 38.31], [0.05, 0.18, 38.31], [4.77, 11.22, 38.31], [1.56, 11.22, 36.14], [6.28, 0.18, 36.14], [4.7, 11.22, 36.14], [3.13, 0.18, 36.14], [6.21, 0.18, 33.97], [4.65, 11.21, 33.98], [3.08, 0.18, 33.97], [1.51, 11.21, 33.99], [4.57, 11.22, 31.83], [3.01, 0.17, 31.83], [1.43, 11.22, 31.83], [6.19, 0.15, 31.84]], "largest_force_eV_per_A": 0.074}, "notes_on_the_results": {"known_limit": "Our DFT code often warns that a k-mesh, which is shifted off Γ, lacks the crystal's symmetry. For 107 bulk crystals with that warning, the HSE06 gaps were within 0.1 eV of VASP's. Its effect on the slabs is untested. ", "warnings": ["ZnSnSb₂'s bare levels, and so the dipole, are those of its partly filled plane, and may be far from a real surface's. So may the line-up, where the crystals hardly bond.", "r²SCAN all but closes ZnSnSb₂'s gap, so its edges are less sure.", "The joined cell has rearranged, moving an atom of Zn in ZnSnSb₂ by 1.2 Å, and another search could end elsewhere.", "Alone, the slab of ZnSnSb₂ has rearranged, moving an atom of Zn by 1.3 Å, much as in the joined cell. Its bare levels are that slab's, and the work is measured against it."]}, "run_times": ["structure search with the learned potential PET-MAD and D3 (200 atoms): 357 s on 16 vCPUs (AMD EPYC).", "r²SCAN+rVV10 potentials and edges of a bulk crystal in our DFT code, 2 runs (4 to 8 atoms): 5 to 10 s each on 16 vCPUs (AMD EPYC).", "HSE06 band edges of a bulk crystal in our DFT code, 2 runs (4 to 8 atoms): 9 to 34 s each on 16 vCPUs (AMD EPYC, Intel Xeon).", "r²SCAN+rVV10 relaxation of a slab in our DFT code (200 atoms): 2,492 s on 60 vCPUs (Intel Xeon).", "r²SCAN+rVV10 single point of a slab in our DFT code (200 atoms): 462 s on 60 vCPUs (Intel Xeon).", "r²SCAN+rVV10 relaxation of a slab in our DFT code, 2 runs (56 to 144 atoms): 114 to 156 s each on 16 vCPUs (AMD EPYC, Intel Xeon).", "r²SCAN+rVV10 single point of a slab in our DFT code, 2 runs (56 to 144 atoms): 59 to 185 s each on 16 vCPUs (Intel Xeon)."]}